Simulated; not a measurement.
{"formula": "AgS2IO8", "space_group": "C2/m", "property": "orbital make-up of the electronic states", "method": {"name": "r²SCAN+rVV10, with Löwdin's projections of the states", "program": "our DFT code", "known_error": "In our tests on 61 crystals, our DFT code and VASP agreed within 0.05 eV on a centre and 1 point on a share nine times in ten, but another choice of orbitals often changes a share by 10 to 60% of itself, and typically moves a centre by 0.1 eV, or by 0.3 for an early metal's d and 0.7 for a metal's p."}, "notes": ["Our DFT code projects the states on free atoms' orbitals, made orthogonal by Löwdin's method, and our own script averages over energy, so counts and shares are approximate.", "A shell's centre is the mean energy of the middle 80% of its filled states, over all its element's atoms, and its marks are the means around their 10% and 90% points. Its count includes its share of the bonds, so a formally empty shell has one too.", "What a shell has below the lowest energy that is counted, as in the 2s bands of N, O and F, is left out, so its count can be short.", "Energies are from the valence-band top, and states are counted down to −12 eV. A shell may have gaps between its marks, so its centre is a mean and needn't be a level. Weight in a distant band can pull a mark far out, and the centre too.", "The shares of the highest filled and the lowest empty state are means over any states that are degenerate with them. Those within 0.3 eV can differ, since a flatter band nearby can outweigh that state.", "The rest of the states lies in shells that aren't named, such as most elements' outer s, or in no orbital, as between the atoms. Most metals' empty p shells aren't projected on, so their neighbours' counts and shares take in part of that weight.", "These states are calculated without spin–orbit coupling, which would split I 5p.", "The remaining notes are on the crystal's structure and ground state.", "r²SCAN+rVV10 puts Cu's and Ag's filled d levels too high, so such a compound's gap is typically 0.8 to 1.5 eV too narrow, and can close.", "With spin–orbit coupling a gap in r²SCAN+rVV10 is usually too narrow, so it needn't be nearer the real one than the gap without."], "caution": "The crystal's structure or ground state is in some doubt; see the notes after the results.", "values": {"filled_shells": {"Ag 4d": {"electrons_per_atom": 9.9, "centre_eV": -1.08, "lower_mark_eV": -2.7, "upper_mark_eV": -0.3}, "S 3p": {"electrons_per_atom": 1.2, "centre_eV": -7.36, "lower_mark_eV": -9.1, "upper_mark_eV": -4.4}, "I 5p": {"electrons_per_atom": 3.3, "centre_eV": -4.09, "lower_mark_eV": -9.8, "upper_mark_eV": -1.1}, "O 2p": {"electrons_per_atom": 4.8, "centre_eV": -4.32, "lower_mark_eV": -8.2, "upper_mark_eV": -1.8}}, "shares_within_0.3_eV_of_the_valence_band_top_percent": {"Ag 4d": 71, "O 2p": 24, "S 3p": 1, "the rest": 3}, "shares_within_0.3_eV_of_the_conduction_band_bottom_percent": {"I 5p": 58, "O 2p": 27, "S 3p": 3, "Ag 4d": 1, "the rest": 12}, "shares_of_the_highest_filled_state_percent": {"Ag 4d": 66, "O 2p": 31, "the rest": 3}, "shares_of_the_lowest_empty_state_percent": {"I 5p": 58, "O 2p": 16, "S 3p": 6, "the rest": 20}}, "structure": {"cell": {"a": 9.578, "b": 5.223, "c": 7.788, "beta": 121.98}, "sites": [["Ag", "2a", 0, 0, 0], ["S", "4i", 0.3963, 0, 0.2027], ["I", "2c", 0, 0, 0.5], ["O", "4i", 0.2772, 0, 0.2635], ["O", "4i", 0.3356, 0, 0.9897], ["O", "8j", 0.0136, 0.2695, 0.2998]], "relaxed_in": "r²SCAN+rVV10", "starting_structure": "a guess, made by putting other elements into another crystal's structure, and relaxing or resizing it with learned potentials"}, "ground_state": {"method": "r²SCAN+rVV10", "program": "our DFT code", "energy_above_hull_meV_per_atom": 0, "magnetic_order": "none"}, "notes_on_the_results": {"notes": ["The remaining notes are on the crystal's structure and ground state.", "The crystal's relaxation began in space group C2 with 12 atoms in the primitive cell, and ended within 0.03 Å of the higher symmetry of space group C2/m.", "The crystal's strongest bonds, judged by their lengths, formed layers before its relaxation, and now form a three-dimensional network."]}, "run_times": {"this_property": ["Our DFT code, r²SCAN+rVV10 single point with density of states (12 atoms, 6×6×6 k-mesh, 13×13×13 k-mesh for the density of states): 38 s on 16 vCPUs (AMD EPYC)."]}}